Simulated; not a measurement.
{"series": "Adsorption of compounds of Zr on Ge(100)-(2×1), with one OH and one H on each dimer, and every OH on the same side of the row", "what_changes": "the ligands", "about": "These values are gathered from the members' own records, and the series may have further members that aren't given here. A pair of members is compared in the methods that have both. The methods disagree on it if two put it in opposite orders, each by more than any stated margin, and it's otherwise too close to tell if one is within that margin. Signs are counted likewise. A percentage is null where the mean size is within the margin. Agreement between methods doesn't show that they're right.", "quantities": [{"quantity": "adsorption energy, in eV", "methods_and_checks": ["Plane-wave PAW DFT, with one adsorbate in a periodic slab's cell. A learned potential proposed the poses, r²SCAN+rVV10 relaxed the best, and the other functionals took its lowest structure, which they relaxed again on metals and left as it was elsewhere, so another form may be lower in them. Each value is for the lowest structure found in which the adsorbate stays whole, counted from the clean slab and the free adsorbate, and is negative for binding. A member that reacted in every start, or in effect in its lowest structure, is missing. Reactions weren't searched for and no barrier was calculated, so a member with no remark on a lower product may be only metastable too. Members can also differ in their cell, as each one's coverage shows, and unlike surfaces in their slab's thickness and in how fully they're ended."], "members": [{"member": "ZrCl4", "note": "0.8 per nm²; Zr bonded to the surface's O at 2.31 Å; the search also met a lower product of a reaction, at -1.70 eV in r²SCAN+rVV10; its class is unchecked against measurements", "r²SCAN+rVV10": -1.63, "rev-vdW-DF2": -1.4, "RPBE-D3": -1.21, "HSE06-D3": -1.75, "ωB97M-V": -1.84}, {"member": "Zr(NMe2)4", "note": "0.8 per nm²; Zr bonded to the surface's O at 2.40 Å, hydrogen-bonded; the search also met a lower product of a reaction, at -2.68 eV in r²SCAN+rVV10; its class is unchecked against measurements", "r²SCAN+rVV10": -1.35, "rev-vdW-DF2": -1.16, "RPBE-D3": -1.14, "HSE06-D3": -1.35, "ωB97M-V": -1.38}, {"member": "ZrCp(NMe2)3", "note": "0.8 per nm²; Zr bonded to the surface's O at 2.17 Å; the search also met a lower product of a reaction, at -2.14 eV in r²SCAN+rVV10; its class is unchecked against measurements", "r²SCAN+rVV10": -1.14, "rev-vdW-DF2": -0.97, "RPBE-D3": -0.75, "HSE06-D3": -1.09, "ωB97M-V": -1.2}, {"member": "Zr(NEtMe)4", "note": "0.4 per nm²; Zr bonded to the surface's O at 2.39 Å, hydrogen-bonded; the search also met a lower product of a reaction, at -2.67 eV in r²SCAN+rVV10; its class is unchecked against measurements", "r²SCAN+rVV10": -1.31, "rev-vdW-DF2": -1.12, "RPBE-D3": -1.09, "HSE06-D3": -1.31, "ωB97M-V": -1.35}], "agreement": {"margin": 0.05, "all methods": {"on_each_member's_sign": {"agree": 4, "disagree": 0}, "on_each_pair's_order": {"agree": 5, "disagree": 0, "too_close_to_tell": 1}}, "rev-vdW-DF2 against r²SCAN+rVV10": {"on_each_member's_sign": {"agree": 4, "disagree": 0}, "on_each_pair's_order": {"agree": 5, "disagree": 0, "too_close_to_tell": 1}, "mean_difference": 0.195, "mean_absolute_difference_as_percent_of_the_mean_size": 14.4, "mean_absolute_difference_in_changes_between_members_as_percent_of_their_mean_size": 11.9}, "RPBE-D3 against r²SCAN+rVV10": {"on_each_member's_sign": {"agree": 4, "disagree": 0}, "on_each_pair's_order": {"agree": 5, "disagree": 0, "too_close_to_tell": 1}, "mean_difference": 0.31, "mean_absolute_difference_as_percent_of_the_mean_size": 22.8, "mean_absolute_difference_in_changes_between_members_as_percent_of_their_mean_size": 53.0}, "HSE06-D3 against r²SCAN+rVV10": {"on_each_member's_sign": {"agree": 4, "disagree": 0}, "on_each_pair's_order": {"agree": 5, "disagree": 0, "too_close_to_tell": 1}, "mean_difference": -0.0175, "mean_absolute_difference_as_percent_of_the_mean_size": 3.1, "mean_absolute_difference_in_changes_between_members_as_percent_of_their_mean_size": 33.8}, "ωB97M-V against r²SCAN+rVV10": {"on_each_member's_sign": {"agree": 4, "disagree": 0}, "on_each_pair's_order": {"agree": 5, "disagree": 0, "too_close_to_tell": 1}, "mean_difference": -0.085, "mean_absolute_difference_as_percent_of_the_mean_size": 6.3, "mean_absolute_difference_in_changes_between_members_as_percent_of_their_mean_size": 37.1}}}]}